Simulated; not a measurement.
{"series": "Thermal ALD from Ni(iPr-dad)2 and Si2Cl6 and then H2", "what_changes": "the film or its face", "about": "These values are gathered from the members' own records, and the series may have further members that aren't given here. A pair of members is compared in the methods that have both. The methods disagree on it if two put it in opposite orders, each by more than any stated margin, and it's otherwise too close to tell if one is within that margin. Signs are counted likewise. A percentage is null where the mean size is within the margin. Agreement between methods doesn't show that they're right.", "quantities": [{"quantity": "the lowest temperature at which the film grows, limited or not, in K", "methods_and_checks": ["Our own mean-field simulations of thermal ALD on one face of the film, every 25 °C from 50 to 650 °C, with rate constants from plane-wave DFT: rev-vdW-DF2's structures and vibrations, and each functional's single points. Doses are 10 Pa of the precursor for 2 s and 100 Pa of each co-reactant for 10 s. optB88-vdW is close kin to rev-vdW-DF2, and RPBE has no dispersion, which can give a molecule a false barrier to landing. The model has only the film's own surface and buries free carbon only where a quantity says so, so it can miss the decomposition that ends a real window. It assumes that by-products never return, so that an uphill cycle can run, that a dose of Si or B limits itself, and that just one layer of a compound film can react in a cycle, and mixes freely. It also assumes that H and a co-reactant's own species don't crowd the precursor's, though in DFT's layers they do. Many windows rest on that, so a note gives rev-vdW-DF2's value with shared crowding where it differs. Each cycle has its own list of steps, whose choice can change a carbon-bearing precursor's growth hundreds of times, and decide whether there is any. A full layer can jam, since a step's products need their whole size in it, which can give a false lack of growth. Growth can be very sensitive to those sizes: making one residue 7% smaller cut one cycle's a hundredfold, and giving fragments that differ only in H their own sizes, in place of one, moved some onsets by over 200 K, in several functionals alike. Growth counts as the film's where it's near its composition, the precursor doesn't go on depositing with its residues, and no one foreign solid stays favoured, with over one atom a nm² of its foreign elements on the face, through all the doses (in unlimited growth, the precursor's) of the last cycle, or of most of the last ones where they swing. One usually is after some dose, so a real film may be impure. Growth doesn't count as self-limited where a longer dose of the precursor, or of a co-reactant with Al or Zn, was found to raise the deposit steeply, to several layers. All four functionals put every checked deposition from a halide, a carbonyl or RuO4 too far uphill, by about half of its enthalpy's mean size, so a lack of growth, or etching, may be false even where they agree. This model missed our pass mark against published processes (70% of each outcome right, and temperatures within 50 K, better than guessing their median and 75% in order). So did an earlier version, whose cases guided its changes. It ran at its own doses, on flat faces, and is fitted to no case, but wasn't built blind to any. Growth counted, self-limited or not, at any temperature that the paper tried, unless one foreign solid stayed favoured. The figures are rev-vdW-DF2's. Its new cases are too few for a pass. Of 6 processes that grew the metal, it grew it in 3, but all of those are just old cases with one more dose. In 6 that grew an oxide or a nitride, it grew no metal, but nothing else either. For 7 precursors, its temperatures of decomposition were a mean 219 K from the published ones (42% of the absolute temperature; +162 K with its sign), or 120 K (23%; +40 K) if their carbon can become graphite, against 85 K for guessing their median. Many of the published ones are only upper bounds, and one is disputed. On the old cases, which are no test of the changes, it grew the metal in 19 of the 24 that did (RPBE in 4, and rev-vdW-DF2 in 2 if every adsorbate crowds every other), and wrongly in 3 of the 11 that didn't. It was off by 78 K (16%; +58 K) in 18 lowest reported temperatures of growth, against 47 K for guessing, and by 267 K (50%; +255 K) in 8 of decomposition, or 126 K (24%; +37 K) with graphite, against 86 K. Temperatures outside 50 to 650 °C count as those ends, and without graphite 9 of the 15 precursors didn't decompose below 650 °C. Most of the processes that grew the metal burn the ligands of Ru, Rh or Ir, and none confirms the model's growth from a chloride, or of a silicide or an aluminide. The model also missed our pass mark on published processes for Co, Cu, Ni, Pt, W and four nitrides, with no silicide or aluminide among them. They were listed beforehand, but the model was then changed after runs on closely related cycles, and a few weren't calculated. In rev-vdW-DF2 it grew the metal in 13 of 15 that did (7 if every adsorbate crowds every other, and 4 in RPBE), though two of those were only a Cu precursor's own decomposition. The count stayed at 13 until more of nitrogen's steps were added, which made it 14, but that came after these results had been seen, so the gain is no test. It grew the metal in just 2 of 12 more that had been set aside as poorer tests. It grew a conducting nitride in 2 of 10 that did, and only from 450 °C. Of 28 that gave an oxide, another nitride or nothing, it wrongly grew the conductor in 11 (4 with that crowding), and nothing in 14. With O₂ or O₃ as the only co-reactant, all 12 processes of Co, Cu, Ni and W really gave oxides, but it gave the metal in 7. It was off by a mean 122 K (23% of the absolute temperature; +89 K with its sign) in 11 lowest reported temperatures of growth, most of all on the nitrides, against 79 K for guessing their median. In 11 temperatures of decomposition, many only bounds and none on Cu or Ni, it was off by 264 K (51%; +264 K), or 135 K (26%; +84 K) with graphite, against 66 K. Those figures count as 650 °C the 2 that didn't grow below that, and the 7 that didn't decompose (1 with graphite)."], "members": [{"member": "NiSi(010)", "note": "None up to 923 K in rev-vdW-DF2, optB88-vdW and RPBE. The cycles already deposit from 548 K in rev-vdW-DF2 (solid Si3N4), 598 K in r²SCAN+rVV10 (solid Si3N4) and 648 K in optB88-vdW (solid Si3N4), and only the favouring of that solid keeps this from counting. How much of it would form wasn't calculated. At 550 °C in r²SCAN+rVV10 the deposit's ratio of Si to Ni is over an eighth off 1, so some or all of it is another silicide or the metal, though it counts as NiSi. Any metal from the precursor by itself grows at this compound face's rates, though it would soon cover the face, so such growth may be false. The precursor's carbon has no sink in the model's main runs, so any that stays shuts the face, and limits the growth by assumption. A lack of deposition by the precursor alone, or a window's upper end, is therefore no sign that it's stable. In the other limit, if its carbon can also become graphite with no barrier, which may be too easy, the precursor alone first goes on depositing at 625 °C in rev-vdW-DF2. Only bare C atoms and chains become graphite, so any other fragments can jam the face, and delay that by over 100 K. Growth counts as self-limited at 225 to 425 °C in RPBE, though it's unlimited at a lower temperature. Only thresholds tell the two apart, so it may still rise in step with the dose.", "r²SCAN+rVV10": 823.0}, {"member": "NiSi(111)", "note": "None up to 923 K in rev-vdW-DF2, r²SCAN+rVV10, optB88-vdW and RPBE. Any metal from the precursor by itself grows at this compound face's rates, though it would soon cover the face, so such growth may be false. The precursor's carbon has no sink in the model's main runs, so any that stays shuts the face, and limits the growth by assumption. A lack of deposition by the precursor alone, or a window's upper end, is therefore no sign that it's stable. In the other limit, if its carbon can also become graphite with no barrier, which may be too easy, the precursor alone first goes on depositing at 375 °C in rev-vdW-DF2. Only bare C atoms and chains become graphite, so any other fragments can jam the face, and delay that by over 100 K. At 400 °C in r²SCAN+rVV10; 350 °C in optB88-vdW, where no growth is given, Ni starts to deposit within 200 more cycles, though perhaps not as the pure film. A functional was run so long at one temperature at most, so growth may start late at others too."}, {"member": "NiSi₂(111)", "note": "None up to 923 K in rev-vdW-DF2, r²SCAN+rVV10, optB88-vdW and RPBE. Any metal from the precursor by itself grows at this compound face's rates, though it would soon cover the face, so such growth may be false. The precursor's carbon has no sink in the model's main runs, so any that stays shuts the face, and limits the growth by assumption. A lack of deposition by the precursor alone, or a window's upper end, is therefore no sign that it's stable. In the other limit, if its carbon can also become graphite with no barrier, which may be too easy, the precursor alone first goes on depositing at 400 °C in rev-vdW-DF2. Only bare C atoms and chains become graphite, so any other fragments can jam the face, and delay that by over 100 K."}, {"member": "δ-Ni₂Si(100)", "note": "None up to 923 K in RPBE. With shared crowding, 498 K. How much of it would form wasn't calculated. At 350 °C rev-vdW-DF2 favours solid C after Ni(iPr-dad)2, by 1.23 eV an atom; and C after Si2Cl6, by 1.05 eV an atom. The model keeps such atoms on top, for another dose to remove, so a real film may be less pure, or that solid. Any metal from the precursor by itself grows at this compound face's rates, though it would soon cover the face, so such growth may be false. At 250 to 275 °C in optB88-vdW the deposit rises in step with the precursor's dose, though the precursor alone deposits almost nothing. That run has only the shared steps, and may crowd the precursor's own O, N or Si differently, so either result may be false. The precursor's carbon has no sink in the model's main runs, so any that stays shuts the face, and limits the growth by assumption. A lack of deposition by the precursor alone, or a window's upper end, is therefore no sign that it's stable. In the other limit, if its carbon can also become graphite with no barrier, which may be too easy, the precursor alone first goes on depositing at 225 °C in rev-vdW-DF2. Only bare C atoms and chains become graphite, so any other fragments can jam the face, and delay that by over 100 K. Growth counts as self-limited at 325 to 650 °C in r²SCAN+rVV10, though it's unlimited at a lower temperature. Only thresholds tell the two apart, so it may still rise in step with the dose.", "rev-vdW-DF2": 548.0, "r²SCAN+rVV10": 598.0, "optB88-vdW": 498.0}]}, {"quantity": "the lowest temperature at which the precursor by itself goes on depositing its metal, or a carbide, nitride, oxide or phosphide of it, in K", "methods_and_checks": ["Our own mean-field simulations of thermal ALD on one face of the film, every 25 °C from 50 to 650 °C, with rate constants from plane-wave DFT: rev-vdW-DF2's structures and vibrations, and each functional's single points. Doses are 10 Pa of the precursor for 2 s and 100 Pa of each co-reactant for 10 s. optB88-vdW is close kin to rev-vdW-DF2, and RPBE has no dispersion, which can give a molecule a false barrier to landing. The model has only the film's own surface and buries free carbon only where a quantity says so, so it can miss the decomposition that ends a real window. It assumes that by-products never return, so that an uphill cycle can run, that a dose of Si or B limits itself, and that just one layer of a compound film can react in a cycle, and mixes freely. It also assumes that H and a co-reactant's own species don't crowd the precursor's, though in DFT's layers they do. Many windows rest on that, so a note gives rev-vdW-DF2's value with shared crowding where it differs. Each cycle has its own list of steps, whose choice can change a carbon-bearing precursor's growth hundreds of times, and decide whether there is any. A full layer can jam, since a step's products need their whole size in it, which can give a false lack of growth. Growth can be very sensitive to those sizes: making one residue 7% smaller cut one cycle's a hundredfold, and giving fragments that differ only in H their own sizes, in place of one, moved some onsets by over 200 K, in several functionals alike. Growth counts as the film's where it's near its composition, the precursor doesn't go on depositing with its residues, and no one foreign solid stays favoured, with over one atom a nm² of its foreign elements on the face, through all the doses (in unlimited growth, the precursor's) of the last cycle, or of most of the last ones where they swing. One usually is after some dose, so a real film may be impure. Growth doesn't count as self-limited where a longer dose of the precursor, or of a co-reactant with Al or Zn, was found to raise the deposit steeply, to several layers. All four functionals put every checked deposition from a halide, a carbonyl or RuO4 too far uphill, by about half of its enthalpy's mean size, so a lack of growth, or etching, may be false even where they agree. This model missed our pass mark against published processes (70% of each outcome right, and temperatures within 50 K, better than guessing their median and 75% in order). So did an earlier version, whose cases guided its changes. It ran at its own doses, on flat faces, and is fitted to no case, but wasn't built blind to any. Growth counted, self-limited or not, at any temperature that the paper tried, unless one foreign solid stayed favoured. The figures are rev-vdW-DF2's. Its new cases are too few for a pass. Of 6 processes that grew the metal, it grew it in 3, but all of those are just old cases with one more dose. In 6 that grew an oxide or a nitride, it grew no metal, but nothing else either. For 7 precursors, its temperatures of decomposition were a mean 219 K from the published ones (42% of the absolute temperature; +162 K with its sign), or 120 K (23%; +40 K) if their carbon can become graphite, against 85 K for guessing their median. Many of the published ones are only upper bounds, and one is disputed. On the old cases, which are no test of the changes, it grew the metal in 19 of the 24 that did (RPBE in 4, and rev-vdW-DF2 in 2 if every adsorbate crowds every other), and wrongly in 3 of the 11 that didn't. It was off by 78 K (16%; +58 K) in 18 lowest reported temperatures of growth, against 47 K for guessing, and by 267 K (50%; +255 K) in 8 of decomposition, or 126 K (24%; +37 K) with graphite, against 86 K. Temperatures outside 50 to 650 °C count as those ends, and without graphite 9 of the 15 precursors didn't decompose below 650 °C. Most of the processes that grew the metal burn the ligands of Ru, Rh or Ir, and none confirms the model's growth from a chloride, or of a silicide or an aluminide. The model also missed our pass mark on published processes for Co, Cu, Ni, Pt, W and four nitrides, with no silicide or aluminide among them. They were listed beforehand, but the model was then changed after runs on closely related cycles, and a few weren't calculated. In rev-vdW-DF2 it grew the metal in 13 of 15 that did (7 if every adsorbate crowds every other, and 4 in RPBE), though two of those were only a Cu precursor's own decomposition. The count stayed at 13 until more of nitrogen's steps were added, which made it 14, but that came after these results had been seen, so the gain is no test. It grew the metal in just 2 of 12 more that had been set aside as poorer tests. It grew a conducting nitride in 2 of 10 that did, and only from 450 °C. Of 28 that gave an oxide, another nitride or nothing, it wrongly grew the conductor in 11 (4 with that crowding), and nothing in 14. With O₂ or O₃ as the only co-reactant, all 12 processes of Co, Cu, Ni and W really gave oxides, but it gave the metal in 7. It was off by a mean 122 K (23% of the absolute temperature; +89 K with its sign) in 11 lowest reported temperatures of growth, most of all on the nitrides, against 79 K for guessing their median. In 11 temperatures of decomposition, many only bounds and none on Cu or Ni, it was off by 264 K (51%; +264 K), or 135 K (26%; +84 K) with graphite, against 66 K. Those figures count as 650 °C the 2 that didn't grow below that, and the 7 that didn't decompose (1 with graphite)."], "members": [{"member": "NiSi(010)", "note": "With shared crowding, none. Any metal from the precursor by itself grows at this compound face's rates, though it would soon cover the face, so such growth may be false. The precursor's carbon has no sink in the model's main runs, so any that stays shuts the face, and limits the growth by assumption. A lack of deposition by the precursor alone, or a window's upper end, is therefore no sign that it's stable. In the other limit, if its carbon can also become graphite with no barrier, which may be too easy, the precursor alone first goes on depositing at 625 °C in rev-vdW-DF2. Only bare C atoms and chains become graphite, so any other fragments can jam the face, and delay that by over 100 K.", "rev-vdW-DF2": 748.0, "r²SCAN+rVV10": 823.0, "optB88-vdW": 873.0}, {"member": "NiSi(111)", "note": "No temperature can be given in r²SCAN+rVV10 and RPBE. With shared crowding, 673 K. Any metal from the precursor by itself grows at this compound face's rates, though it would soon cover the face, so such growth may be false. The precursor's carbon has no sink in the model's main runs, so any that stays shuts the face, and limits the growth by assumption. A lack of deposition by the precursor alone, or a window's upper end, is therefore no sign that it's stable. In the other limit, if its carbon can also become graphite with no barrier, which may be too easy, the precursor alone first goes on depositing at 375 °C in rev-vdW-DF2. Only bare C atoms and chains become graphite, so any other fragments can jam the face, and delay that by over 100 K.", "rev-vdW-DF2": 873.0, "optB88-vdW": 873.0}, {"member": "NiSi₂(111)", "note": "No temperature can be given in RPBE. With shared crowding, 723 K. Any metal from the precursor by itself grows at this compound face's rates, though it would soon cover the face, so such growth may be false. The precursor's carbon has no sink in the model's main runs, so any that stays shuts the face, and limits the growth by assumption. A lack of deposition by the precursor alone, or a window's upper end, is therefore no sign that it's stable. In the other limit, if its carbon can also become graphite with no barrier, which may be too easy, the precursor alone first goes on depositing at 400 °C in rev-vdW-DF2. Only bare C atoms and chains become graphite, so any other fragments can jam the face, and delay that by over 100 K.", "rev-vdW-DF2": 673.0, "r²SCAN+rVV10": 698.0, "optB88-vdW": 673.0}, {"member": "δ-Ni₂Si(100)", "note": "No temperature can be given in RPBE. With shared crowding, 523 K. Any metal from the precursor by itself grows at this compound face's rates, though it would soon cover the face, so such growth may be false. At 250 to 275 °C in optB88-vdW the deposit rises in step with the precursor's dose, though the precursor alone deposits almost nothing. That run has only the shared steps, and may crowd the precursor's own O, N or Si differently, so either result may be false. The precursor's carbon has no sink in the model's main runs, so any that stays shuts the face, and limits the growth by assumption. A lack of deposition by the precursor alone, or a window's upper end, is therefore no sign that it's stable. In the other limit, if its carbon can also become graphite with no barrier, which may be too easy, the precursor alone first goes on depositing at 225 °C in rev-vdW-DF2. Only bare C atoms and chains become graphite, so any other fragments can jam the face, and delay that by over 100 K.", "rev-vdW-DF2": 498.0, "r²SCAN+rVV10": 548.0}]}, {"quantity": "the lowest temperature at which one dose of the precursor by itself leaves a C atom a nm² in broken ligands, in K", "methods_and_checks": ["Our own mean-field simulations of thermal ALD on one face of the film, every 25 °C from 50 to 650 °C, with rate constants from plane-wave DFT: rev-vdW-DF2's structures and vibrations, and each functional's single points. Doses are 10 Pa of the precursor for 2 s and 100 Pa of each co-reactant for 10 s. optB88-vdW is close kin to rev-vdW-DF2, and RPBE has no dispersion, which can give a molecule a false barrier to landing. The model has only the film's own surface and buries free carbon only where a quantity says so, so it can miss the decomposition that ends a real window. It assumes that by-products never return, so that an uphill cycle can run, that a dose of Si or B limits itself, and that just one layer of a compound film can react in a cycle, and mixes freely. It also assumes that H and a co-reactant's own species don't crowd the precursor's, though in DFT's layers they do. Many windows rest on that, so a note gives rev-vdW-DF2's value with shared crowding where it differs. Each cycle has its own list of steps, whose choice can change a carbon-bearing precursor's growth hundreds of times, and decide whether there is any. A full layer can jam, since a step's products need their whole size in it, which can give a false lack of growth. Growth can be very sensitive to those sizes: making one residue 7% smaller cut one cycle's a hundredfold, and giving fragments that differ only in H their own sizes, in place of one, moved some onsets by over 200 K, in several functionals alike. Growth counts as the film's where it's near its composition, the precursor doesn't go on depositing with its residues, and no one foreign solid stays favoured, with over one atom a nm² of its foreign elements on the face, through all the doses (in unlimited growth, the precursor's) of the last cycle, or of most of the last ones where they swing. One usually is after some dose, so a real film may be impure. Growth doesn't count as self-limited where a longer dose of the precursor, or of a co-reactant with Al or Zn, was found to raise the deposit steeply, to several layers. All four functionals put every checked deposition from a halide, a carbonyl or RuO4 too far uphill, by about half of its enthalpy's mean size, so a lack of growth, or etching, may be false even where they agree. This model missed our pass mark against published processes (70% of each outcome right, and temperatures within 50 K, better than guessing their median and 75% in order). So did an earlier version, whose cases guided its changes. It ran at its own doses, on flat faces, and is fitted to no case, but wasn't built blind to any. Growth counted, self-limited or not, at any temperature that the paper tried, unless one foreign solid stayed favoured. The figures are rev-vdW-DF2's. Its new cases are too few for a pass. Of 6 processes that grew the metal, it grew it in 3, but all of those are just old cases with one more dose. In 6 that grew an oxide or a nitride, it grew no metal, but nothing else either. For 7 precursors, its temperatures of decomposition were a mean 219 K from the published ones (42% of the absolute temperature; +162 K with its sign), or 120 K (23%; +40 K) if their carbon can become graphite, against 85 K for guessing their median. Many of the published ones are only upper bounds, and one is disputed. On the old cases, which are no test of the changes, it grew the metal in 19 of the 24 that did (RPBE in 4, and rev-vdW-DF2 in 2 if every adsorbate crowds every other), and wrongly in 3 of the 11 that didn't. It was off by 78 K (16%; +58 K) in 18 lowest reported temperatures of growth, against 47 K for guessing, and by 267 K (50%; +255 K) in 8 of decomposition, or 126 K (24%; +37 K) with graphite, against 86 K. Temperatures outside 50 to 650 °C count as those ends, and without graphite 9 of the 15 precursors didn't decompose below 650 °C. Most of the processes that grew the metal burn the ligands of Ru, Rh or Ir, and none confirms the model's growth from a chloride, or of a silicide or an aluminide. The model also missed our pass mark on published processes for Co, Cu, Ni, Pt, W and four nitrides, with no silicide or aluminide among them. They were listed beforehand, but the model was then changed after runs on closely related cycles, and a few weren't calculated. In rev-vdW-DF2 it grew the metal in 13 of 15 that did (7 if every adsorbate crowds every other, and 4 in RPBE), though two of those were only a Cu precursor's own decomposition. The count stayed at 13 until more of nitrogen's steps were added, which made it 14, but that came after these results had been seen, so the gain is no test. It grew the metal in just 2 of 12 more that had been set aside as poorer tests. It grew a conducting nitride in 2 of 10 that did, and only from 450 °C. Of 28 that gave an oxide, another nitride or nothing, it wrongly grew the conductor in 11 (4 with that crowding), and nothing in 14. With O₂ or O₃ as the only co-reactant, all 12 processes of Co, Cu, Ni and W really gave oxides, but it gave the metal in 7. It was off by a mean 122 K (23% of the absolute temperature; +89 K with its sign) in 11 lowest reported temperatures of growth, most of all on the nitrides, against 79 K for guessing their median. In 11 temperatures of decomposition, many only bounds and none on Cu or Ni, it was off by 264 K (51%; +264 K), or 135 K (26%; +84 K) with graphite, against 66 K. Those figures count as 650 °C the 2 that didn't grow below that, and the 7 that didn't decompose (1 with graphite)."], "members": [{"member": "NiSi(010)", "note": "Perhaps lower in rev-vdW-DF2, r²SCAN+rVV10, optB88-vdW and RPBE. Any metal from the precursor by itself grows at this compound face's rates, though it would soon cover the face, so such growth may be false. The precursor's carbon has no sink in the model's main runs, so any that stays shuts the face, and limits the growth by assumption. A lack of deposition by the precursor alone, or a window's upper end, is therefore no sign that it's stable. In the other limit, if its carbon can also become graphite with no barrier, which may be too easy, the precursor alone first goes on depositing at 625 °C in rev-vdW-DF2. Only bare C atoms and chains become graphite, so any other fragments can jam the face, and delay that by over 100 K."}, {"member": "NiSi(111)", "note": "None up to 923 K in RPBE. Perhaps lower in rev-vdW-DF2, r²SCAN+rVV10 and optB88-vdW. Any metal from the precursor by itself grows at this compound face's rates, though it would soon cover the face, so such growth may be false. The precursor's carbon has no sink in the model's main runs, so any that stays shuts the face, and limits the growth by assumption. A lack of deposition by the precursor alone, or a window's upper end, is therefore no sign that it's stable. In the other limit, if its carbon can also become graphite with no barrier, which may be too easy, the precursor alone first goes on depositing at 375 °C in rev-vdW-DF2. Only bare C atoms and chains become graphite, so any other fragments can jam the face, and delay that by over 100 K."}, {"member": "NiSi₂(111)", "note": "None up to 923 K in RPBE. With shared crowding, 448 K. Any metal from the precursor by itself grows at this compound face's rates, though it would soon cover the face, so such growth may be false. The precursor's carbon has no sink in the model's main runs, so any that stays shuts the face, and limits the growth by assumption. A lack of deposition by the precursor alone, or a window's upper end, is therefore no sign that it's stable. In the other limit, if its carbon can also become graphite with no barrier, which may be too easy, the precursor alone first goes on depositing at 400 °C in rev-vdW-DF2. Only bare C atoms and chains become graphite, so any other fragments can jam the face, and delay that by over 100 K.", "rev-vdW-DF2": 373.0, "r²SCAN+rVV10": 373.0, "optB88-vdW": 398.0}, {"member": "δ-Ni₂Si(100)", "note": "None up to 923 K in RPBE. Perhaps lower in rev-vdW-DF2. Any metal from the precursor by itself grows at this compound face's rates, though it would soon cover the face, so such growth may be false. At 250 to 275 °C in optB88-vdW the deposit rises in step with the precursor's dose, though the precursor alone deposits almost nothing. That run has only the shared steps, and may crowd the precursor's own O, N or Si differently, so either result may be false. The precursor's carbon has no sink in the model's main runs, so any that stays shuts the face, and limits the growth by assumption. A lack of deposition by the precursor alone, or a window's upper end, is therefore no sign that it's stable. In the other limit, if its carbon can also become graphite with no barrier, which may be too easy, the precursor alone first goes on depositing at 225 °C in rev-vdW-DF2. Only bare C atoms and chains become graphite, so any other fragments can jam the face, and delay that by over 100 K.", "r²SCAN+rVV10": 348.0, "optB88-vdW": 348.0}]}, {"quantity": "the lowest temperature at which the precursor by itself goes on depositing if its carbon can also become graphite with no barrier, in K", "methods_and_checks": ["Our own mean-field simulations of thermal ALD on one face of the film, every 25 °C from 50 to 650 °C, with rate constants from plane-wave DFT: rev-vdW-DF2's structures and vibrations, and each functional's single points. Doses are 10 Pa of the precursor for 2 s and 100 Pa of each co-reactant for 10 s. optB88-vdW is close kin to rev-vdW-DF2, and RPBE has no dispersion, which can give a molecule a false barrier to landing. The model has only the film's own surface and buries free carbon only where a quantity says so, so it can miss the decomposition that ends a real window. It assumes that by-products never return, so that an uphill cycle can run, that a dose of Si or B limits itself, and that just one layer of a compound film can react in a cycle, and mixes freely. It also assumes that H and a co-reactant's own species don't crowd the precursor's, though in DFT's layers they do. Many windows rest on that, so a note gives rev-vdW-DF2's value with shared crowding where it differs. Each cycle has its own list of steps, whose choice can change a carbon-bearing precursor's growth hundreds of times, and decide whether there is any. A full layer can jam, since a step's products need their whole size in it, which can give a false lack of growth. Growth can be very sensitive to those sizes: making one residue 7% smaller cut one cycle's a hundredfold, and giving fragments that differ only in H their own sizes, in place of one, moved some onsets by over 200 K, in several functionals alike. Growth counts as the film's where it's near its composition, the precursor doesn't go on depositing with its residues, and no one foreign solid stays favoured, with over one atom a nm² of its foreign elements on the face, through all the doses (in unlimited growth, the precursor's) of the last cycle, or of most of the last ones where they swing. One usually is after some dose, so a real film may be impure. Growth doesn't count as self-limited where a longer dose of the precursor, or of a co-reactant with Al or Zn, was found to raise the deposit steeply, to several layers. All four functionals put every checked deposition from a halide, a carbonyl or RuO4 too far uphill, by about half of its enthalpy's mean size, so a lack of growth, or etching, may be false even where they agree. This model missed our pass mark against published processes (70% of each outcome right, and temperatures within 50 K, better than guessing their median and 75% in order). So did an earlier version, whose cases guided its changes. It ran at its own doses, on flat faces, and is fitted to no case, but wasn't built blind to any. Growth counted, self-limited or not, at any temperature that the paper tried, unless one foreign solid stayed favoured. The figures are rev-vdW-DF2's. Its new cases are too few for a pass. Of 6 processes that grew the metal, it grew it in 3, but all of those are just old cases with one more dose. In 6 that grew an oxide or a nitride, it grew no metal, but nothing else either. For 7 precursors, its temperatures of decomposition were a mean 219 K from the published ones (42% of the absolute temperature; +162 K with its sign), or 120 K (23%; +40 K) if their carbon can become graphite, against 85 K for guessing their median. Many of the published ones are only upper bounds, and one is disputed. On the old cases, which are no test of the changes, it grew the metal in 19 of the 24 that did (RPBE in 4, and rev-vdW-DF2 in 2 if every adsorbate crowds every other), and wrongly in 3 of the 11 that didn't. It was off by 78 K (16%; +58 K) in 18 lowest reported temperatures of growth, against 47 K for guessing, and by 267 K (50%; +255 K) in 8 of decomposition, or 126 K (24%; +37 K) with graphite, against 86 K. Temperatures outside 50 to 650 °C count as those ends, and without graphite 9 of the 15 precursors didn't decompose below 650 °C. Most of the processes that grew the metal burn the ligands of Ru, Rh or Ir, and none confirms the model's growth from a chloride, or of a silicide or an aluminide. The model also missed our pass mark on published processes for Co, Cu, Ni, Pt, W and four nitrides, with no silicide or aluminide among them. They were listed beforehand, but the model was then changed after runs on closely related cycles, and a few weren't calculated. In rev-vdW-DF2 it grew the metal in 13 of 15 that did (7 if every adsorbate crowds every other, and 4 in RPBE), though two of those were only a Cu precursor's own decomposition. The count stayed at 13 until more of nitrogen's steps were added, which made it 14, but that came after these results had been seen, so the gain is no test. It grew the metal in just 2 of 12 more that had been set aside as poorer tests. It grew a conducting nitride in 2 of 10 that did, and only from 450 °C. Of 28 that gave an oxide, another nitride or nothing, it wrongly grew the conductor in 11 (4 with that crowding), and nothing in 14. With O₂ or O₃ as the only co-reactant, all 12 processes of Co, Cu, Ni and W really gave oxides, but it gave the metal in 7. It was off by a mean 122 K (23% of the absolute temperature; +89 K with its sign) in 11 lowest reported temperatures of growth, most of all on the nitrides, against 79 K for guessing their median. In 11 temperatures of decomposition, many only bounds and none on Cu or Ni, it was off by 264 K (51%; +264 K), or 135 K (26%; +84 K) with graphite, against 66 K. Those figures count as 650 °C the 2 that didn't grow below that, and the 7 that didn't decompose (1 with graphite)."], "members": [{"member": "NiSi(010)", "note": "No temperature can be given in r²SCAN+rVV10 and optB88-vdW. With shared crowding, none. Any metal from the precursor by itself grows at this compound face's rates, though it would soon cover the face, so such growth may be false. The precursor's carbon has no sink in the model's main runs, so any that stays shuts the face, and limits the growth by assumption. A lack of deposition by the precursor alone, or a window's upper end, is therefore no sign that it's stable. In the other limit, if its carbon can also become graphite with no barrier, which may be too easy, the precursor alone first goes on depositing at 625 °C in rev-vdW-DF2. Only bare C atoms and chains become graphite, so any other fragments can jam the face, and delay that by over 100 K.", "rev-vdW-DF2": 898.0}, {"member": "NiSi(111)", "note": "No temperature can be given in RPBE. With shared crowding, none. Any metal from the precursor by itself grows at this compound face's rates, though it would soon cover the face, so such growth may be false. The precursor's carbon has no sink in the model's main runs, so any that stays shuts the face, and limits the growth by assumption. A lack of deposition by the precursor alone, or a window's upper end, is therefore no sign that it's stable. In the other limit, if its carbon can also become graphite with no barrier, which may be too easy, the precursor alone first goes on depositing at 375 °C in rev-vdW-DF2. Only bare C atoms and chains become graphite, so any other fragments can jam the face, and delay that by over 100 K.", "rev-vdW-DF2": 648.0, "r²SCAN+rVV10": 698.0, "optB88-vdW": 673.0}, {"member": "NiSi₂(111)", "note": "No temperature can be given in RPBE. With shared crowding, none. Any metal from the precursor by itself grows at this compound face's rates, though it would soon cover the face, so such growth may be false. The precursor's carbon has no sink in the model's main runs, so any that stays shuts the face, and limits the growth by assumption. A lack of deposition by the precursor alone, or a window's upper end, is therefore no sign that it's stable. In the other limit, if its carbon can also become graphite with no barrier, which may be too easy, the precursor alone first goes on depositing at 400 °C in rev-vdW-DF2. Only bare C atoms and chains become graphite, so any other fragments can jam the face, and delay that by over 100 K.", "rev-vdW-DF2": 673.0, "r²SCAN+rVV10": 698.0, "optB88-vdW": 648.0}, {"member": "δ-Ni₂Si(100)", "note": "No temperature can be given in RPBE. Any metal from the precursor by itself grows at this compound face's rates, though it would soon cover the face, so such growth may be false. At 250 to 275 °C in optB88-vdW the deposit rises in step with the precursor's dose, though the precursor alone deposits almost nothing. That run has only the shared steps, and may crowd the precursor's own O, N or Si differently, so either result may be false. The precursor's carbon has no sink in the model's main runs, so any that stays shuts the face, and limits the growth by assumption. A lack of deposition by the precursor alone, or a window's upper end, is therefore no sign that it's stable. In the other limit, if its carbon can also become graphite with no barrier, which may be too easy, the precursor alone first goes on depositing at 225 °C in rev-vdW-DF2. Only bare C atoms and chains become graphite, so any other fragments can jam the face, and delay that by over 100 K.", "rev-vdW-DF2": 498.0, "r²SCAN+rVV10": 523.0}]}, {"quantity": "the width of the film's window of self-limited growth up to 400 °C, in K (25 for each temperature in it)", "methods_and_checks": ["Our own mean-field simulations of thermal ALD on one face of the film, every 25 °C from 50 to 650 °C, with rate constants from plane-wave DFT: rev-vdW-DF2's structures and vibrations, and each functional's single points. Doses are 10 Pa of the precursor for 2 s and 100 Pa of each co-reactant for 10 s. optB88-vdW is close kin to rev-vdW-DF2, and RPBE has no dispersion, which can give a molecule a false barrier to landing. The model has only the film's own surface and buries free carbon only where a quantity says so, so it can miss the decomposition that ends a real window. It assumes that by-products never return, so that an uphill cycle can run, that a dose of Si or B limits itself, and that just one layer of a compound film can react in a cycle, and mixes freely. It also assumes that H and a co-reactant's own species don't crowd the precursor's, though in DFT's layers they do. Many windows rest on that, so a note gives rev-vdW-DF2's value with shared crowding where it differs. Each cycle has its own list of steps, whose choice can change a carbon-bearing precursor's growth hundreds of times, and decide whether there is any. A full layer can jam, since a step's products need their whole size in it, which can give a false lack of growth. Growth can be very sensitive to those sizes: making one residue 7% smaller cut one cycle's a hundredfold, and giving fragments that differ only in H their own sizes, in place of one, moved some onsets by over 200 K, in several functionals alike. Growth counts as the film's where it's near its composition, the precursor doesn't go on depositing with its residues, and no one foreign solid stays favoured, with over one atom a nm² of its foreign elements on the face, through all the doses (in unlimited growth, the precursor's) of the last cycle, or of most of the last ones where they swing. One usually is after some dose, so a real film may be impure. Growth doesn't count as self-limited where a longer dose of the precursor, or of a co-reactant with Al or Zn, was found to raise the deposit steeply, to several layers. All four functionals put every checked deposition from a halide, a carbonyl or RuO4 too far uphill, by about half of its enthalpy's mean size, so a lack of growth, or etching, may be false even where they agree. This model missed our pass mark against published processes (70% of each outcome right, and temperatures within 50 K, better than guessing their median and 75% in order). So did an earlier version, whose cases guided its changes. It ran at its own doses, on flat faces, and is fitted to no case, but wasn't built blind to any. Growth counted, self-limited or not, at any temperature that the paper tried, unless one foreign solid stayed favoured. The figures are rev-vdW-DF2's. Its new cases are too few for a pass. Of 6 processes that grew the metal, it grew it in 3, but all of those are just old cases with one more dose. In 6 that grew an oxide or a nitride, it grew no metal, but nothing else either. For 7 precursors, its temperatures of decomposition were a mean 219 K from the published ones (42% of the absolute temperature; +162 K with its sign), or 120 K (23%; +40 K) if their carbon can become graphite, against 85 K for guessing their median. Many of the published ones are only upper bounds, and one is disputed. On the old cases, which are no test of the changes, it grew the metal in 19 of the 24 that did (RPBE in 4, and rev-vdW-DF2 in 2 if every adsorbate crowds every other), and wrongly in 3 of the 11 that didn't. It was off by 78 K (16%; +58 K) in 18 lowest reported temperatures of growth, against 47 K for guessing, and by 267 K (50%; +255 K) in 8 of decomposition, or 126 K (24%; +37 K) with graphite, against 86 K. Temperatures outside 50 to 650 °C count as those ends, and without graphite 9 of the 15 precursors didn't decompose below 650 °C. Most of the processes that grew the metal burn the ligands of Ru, Rh or Ir, and none confirms the model's growth from a chloride, or of a silicide or an aluminide. The model also missed our pass mark on published processes for Co, Cu, Ni, Pt, W and four nitrides, with no silicide or aluminide among them. They were listed beforehand, but the model was then changed after runs on closely related cycles, and a few weren't calculated. In rev-vdW-DF2 it grew the metal in 13 of 15 that did (7 if every adsorbate crowds every other, and 4 in RPBE), though two of those were only a Cu precursor's own decomposition. The count stayed at 13 until more of nitrogen's steps were added, which made it 14, but that came after these results had been seen, so the gain is no test. It grew the metal in just 2 of 12 more that had been set aside as poorer tests. It grew a conducting nitride in 2 of 10 that did, and only from 450 °C. Of 28 that gave an oxide, another nitride or nothing, it wrongly grew the conductor in 11 (4 with that crowding), and nothing in 14. With O₂ or O₃ as the only co-reactant, all 12 processes of Co, Cu, Ni and W really gave oxides, but it gave the metal in 7. It was off by a mean 122 K (23% of the absolute temperature; +89 K with its sign) in 11 lowest reported temperatures of growth, most of all on the nitrides, against 79 K for guessing their median. In 11 temperatures of decomposition, many only bounds and none on Cu or Ni, it was off by 264 K (51%; +264 K), or 135 K (26%; +84 K) with graphite, against 66 K. Those figures count as 650 °C the 2 that didn't grow below that, and the 7 that didn't decompose (1 with graphite)."], "members": [{"member": "NiSi(010)", "note": "At 550 °C in r²SCAN+rVV10 the deposit's ratio of Si to Ni is over an eighth off 1, so some or all of it is another silicide or the metal, though it counts as NiSi. Any metal from the precursor by itself grows at this compound face's rates, though it would soon cover the face, so such growth may be false. The precursor's carbon has no sink in the model's main runs, so any that stays shuts the face, and limits the growth by assumption. A lack of deposition by the precursor alone, or a window's upper end, is therefore no sign that it's stable. In the other limit, if its carbon can also become graphite with no barrier, which may be too easy, the precursor alone first goes on depositing at 625 °C in rev-vdW-DF2. Only bare C atoms and chains become graphite, so any other fragments can jam the face, and delay that by over 100 K. Growth counts as self-limited at 225 to 425 °C in RPBE, though it's unlimited at a lower temperature. Only thresholds tell the two apart, so it may still rise in step with the dose.", "rev-vdW-DF2": 0.0, "r²SCAN+rVV10": 0.0, "optB88-vdW": 0.0, "RPBE": 0.0}, {"member": "NiSi(111)", "note": "Any metal from the precursor by itself grows at this compound face's rates, though it would soon cover the face, so such growth may be false. The precursor's carbon has no sink in the model's main runs, so any that stays shuts the face, and limits the growth by assumption. A lack of deposition by the precursor alone, or a window's upper end, is therefore no sign that it's stable. In the other limit, if its carbon can also become graphite with no barrier, which may be too easy, the precursor alone first goes on depositing at 375 °C in rev-vdW-DF2. Only bare C atoms and chains become graphite, so any other fragments can jam the face, and delay that by over 100 K. At 400 °C in r²SCAN+rVV10; 350 °C in optB88-vdW, where no growth is given, Ni starts to deposit within 200 more cycles, though perhaps not as the pure film. A functional was run so long at one temperature at most, so growth may start late at others too.", "rev-vdW-DF2": 0.0, "r²SCAN+rVV10": 0.0, "optB88-vdW": 0.0, "RPBE": 0.0}, {"member": "NiSi₂(111)", "note": "Any metal from the precursor by itself grows at this compound face's rates, though it would soon cover the face, so such growth may be false. The precursor's carbon has no sink in the model's main runs, so any that stays shuts the face, and limits the growth by assumption. A lack of deposition by the precursor alone, or a window's upper end, is therefore no sign that it's stable. In the other limit, if its carbon can also become graphite with no barrier, which may be too easy, the precursor alone first goes on depositing at 400 °C in rev-vdW-DF2. Only bare C atoms and chains become graphite, so any other fragments can jam the face, and delay that by over 100 K.", "rev-vdW-DF2": 0.0, "r²SCAN+rVV10": 0.0, "optB88-vdW": 0.0, "RPBE": 0.0}, {"member": "δ-Ni₂Si(100)", "note": "With shared crowding, 25 K. The precursor's own deposition leaves 0 K of rev-vdW-DF2's window if its carbon can also become graphite with no barrier. At 350 °C rev-vdW-DF2 favours solid C after Ni(iPr-dad)2, by 1.23 eV an atom; and C after Si2Cl6, by 1.05 eV an atom. The model keeps such atoms on top, for another dose to remove, so a real film may be less pure, or that solid. Any metal from the precursor by itself grows at this compound face's rates, though it would soon cover the face, so such growth may be false. At 250 to 275 °C in optB88-vdW the deposit rises in step with the precursor's dose, though the precursor alone deposits almost nothing. That run has only the shared steps, and may crowd the precursor's own O, N or Si differently, so either result may be false. The precursor's carbon has no sink in the model's main runs, so any that stays shuts the face, and limits the growth by assumption. A lack of deposition by the precursor alone, or a window's upper end, is therefore no sign that it's stable. In the other limit, if its carbon can also become graphite with no barrier, which may be too easy, the precursor alone first goes on depositing at 225 °C in rev-vdW-DF2. Only bare C atoms and chains become graphite, so any other fragments can jam the face, and delay that by over 100 K. Growth counts as self-limited at 325 to 650 °C in r²SCAN+rVV10, though it's unlimited at a lower temperature. Only thresholds tell the two apart, so it may still rise in step with the dose.", "rev-vdW-DF2": 150.0, "r²SCAN+rVV10": 100.0, "optB88-vdW": 25.0, "RPBE": 0.0}], "agreement": {"margin": 25.0, "all methods but RPBE": {"on_each_member's_sign": {"agree": 0, "disagree": 0, "too_close_to_tell": 4}, "on_each_pair's_order": {"agree": 0, "disagree": 0, "too_close_to_tell": 6}}, "all methods": {"on_each_member's_sign": {"agree": 0, "disagree": 0, "too_close_to_tell": 4}, "on_each_pair's_order": {"agree": 0, "disagree": 0, "too_close_to_tell": 6}}, "r²SCAN+rVV10 against rev-vdW-DF2": {"on_each_member's_sign": {"agree": 1, "disagree": 0, "too_close_to_tell": 3}, "on_each_pair's_order": {"agree": 3, "disagree": 0, "too_close_to_tell": 3}, "mean_difference": -12.5, "mean_absolute_difference_as_percent_of_the_mean_size": 33.3, "mean_absolute_difference_in_changes_between_members_as_percent_of_their_mean_size": 33.3}, "optB88-vdW against rev-vdW-DF2": {"on_each_member's_sign": {"agree": 0, "disagree": 0, "too_close_to_tell": 4}, "on_each_pair's_order": {"agree": 0, "disagree": 0, "too_close_to_tell": 6}, "mean_difference": -31.2, "mean_absolute_difference_as_percent_of_the_mean_size": 83.3, "mean_absolute_difference_in_changes_between_members_as_percent_of_their_mean_size": 83.3}, "RPBE against rev-vdW-DF2": {"on_each_member's_sign": {"agree": 0, "disagree": 0, "too_close_to_tell": 4}, "on_each_pair's_order": {"agree": 0, "disagree": 0, "too_close_to_tell": 6}, "mean_difference": -37.5, "mean_absolute_difference_as_percent_of_the_mean_size": 100.0, "mean_absolute_difference_in_changes_between_members_as_percent_of_their_mean_size": 100.0}}}]}